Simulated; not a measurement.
{"formula": "Hf2(AsO4)2(SO4)", "space_group": "Cc", "property": "surface energy and band edges", "of": {"face": "(0 1 0)", "termination": "3 O, with O at 0.22 Å, As (out of AsO) at 0.97 Å and AsS at 1.63 Å beneath it as cut"}, "method": {"name": "r²SCAN on a slab", "program": "dft"}, "notes": ["The cut isn't flat, but goes round some atoms.", "The cut breaks 6.5 Hf–O (2.00 to 2.16 Å) bonds per nm², for the two new faces together.", "The slab is bare and stoichiometric. A learned potential (PET-OMat) chose its cut and starting positions, from which r²SCAN relaxed it, with its middle held.", "The values leave out spin–orbit coupling.", "The remaining notes are on the crystal's structure and ground state.", "The gap in r²SCAN is typically 20 to 30% too narrow, by our tests."], "caution": "Some of these results are doubtful; see the notes after them.", "structure": {"cell": {"a": 15.705, "b": 9.029, "c": 9.437, "beta": 124.31}, "sites": [["Hf", "4a", 0, 0.2501, 0], ["Hf", "4a", 0.2172, 0.2498, 0.6451], ["As", "4a", 0.1126, 0.037, 0.8248], ["As", "4a", 0.4696, 0.1077, 0.8232], ["S", "4a", 0.248, 0.3883, 0.3173], ["O", "4a", 0.039, 0.0668, 0.1501], ["O", "4a", 0.0359, 0.1429, 0.8518], ["O", "4a", 0.0721, 0.3274, 0.5059], ["O", "4a", 0.1608, 0.3192, 0.1597], ["O", "4a", 0.1929, 0.1435, 0.8051], ["O", "4a", 0.1862, 0.072, 0.4962], ["O", "4a", 0.2365, 0.3737, 0.4604], ["O", "4a", 0.2557, 0.4541, 0.7874], ["O", "4a", 0.3435, 0.3135, 0.3593], ["O", "4a", 0.369, 0.2072, 0.7838], ["O", "4a", 0.4558, 0.0724, 0.3436], ["O", "4a", 0.4836, 0.1273, 0.6616]], "relaxed_in": "r²SCAN", "starting_structure": "a guess, made by putting other elements into another crystal's structure, and relaxing or resizing it with learned potentials", "slab": {"atoms": 170, "thickness_A": 22.6, "surface_cell": {"a": 9.44, "b": 12.99, "gamma": 87.4}}}, "values": {"surface_energy_J_per_m2": null, "ionisation_energy_eV": null, "electron_affinity_eV": null}, "ground_state": {"method": "r²SCAN", "program": "dft", "energy_above_hull_meV_per_atom": 0, "magnetic_order": "none"}, "notes_on_the_results": {"notes": ["More than 3.5 Å below the face, neighbouring atoms move 0.6 Å against each other as the slab relaxes, so it may no longer be a piece of this crystal. So its figures are unreliable, and none is given as a value."], "on_the_method": {"known_error": "None applies, since it gives no value."}}, "run_times": {"this_property": ["The learned potential PET-OMat, first guess at the structure, which DFT may not use (34 atoms): 16 s on 4 vCPUs (Intel Xeon).", "The learned potential PET-OMat, screening and relaxations of candidate slabs, 7 runs: from 2.4 min (at most 128 atoms, 1 face) to 17 min (at most 128 atoms, 13 faces) on 16 vCPUs, summing to 46 min.", "r²SCAN single point, 22 runs: from 20 s (34 atoms, 36 k-points) to 21 min (170 atoms, 24 k-points, cell with vacuum) on 16 vCPUs, summing to 90 min.", "r²SCAN relaxation in a fixed cell, 4 runs (4 k-points, cell with vacuum): from 3.0 min (102 atoms, 11 steps) to 13 min (170 atoms, 15 steps) on 16 vCPUs (Intel Xeon), summing to 25 min.", "r²SCAN single point with band energies, 2 runs (170 atoms, 6 k-points, bands at 14 k-points, cell with vacuum): 9.7 to 11 min each on 16 vCPUs (Intel Xeon).", "r²SCAN single point with band energies, 2 runs (34 atoms, bands at 1 k-point): 36 s (2×2×2 k-mesh) and 56 s (16 k-points) on 4 vCPUs (Intel Xeon).", "HSE06 single point with band energies (34 atoms, 2×2×2 k-mesh, bands at 2 k-points): 39 s on 16 vCPUs (AMD EPYC).", "HSE06 single point (102 atoms, 2 k-points, cell with vacuum): 3.6 min on 16 vCPUs (Intel Xeon).", "Together these used 50 vCPU-hours.", "These runs were for 7 cuts of its faces together."]}}